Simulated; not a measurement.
{"material": "P-4m2 InGaP₂(100) [zincblende (110)] on F-43m InP(110)", "family": "junctions of semiconductors and insulators", "design": {"substrate": "InP", "film": "InGaP2", "fit": 1}, "method": "One abrupt interface between two stoichiometric slabs in vacuum, at 0 K, with the film strained to the substrate. Indices are on the axes of each space group's standard setting. Each crystal was relaxed beforehand in r²SCAN+rVV10 in VASP. The learned potential PET-MAD ranked its faces and endings, and with D3 chose the arrangement, and but for magnetic metals and some other magnets set the film's thinning and inner displacements and each slab's far face, which DFT holds as they are. r²SCAN+rVV10 in our DFT code (PAW, 480 eV, dipole correction) relaxed up to 6 Å on each side of the interface, and the same atoms of each slab alone, for up to three pairs of endings. The values are those of the pair with the highest work of separation less the cost of its two cuts, which is the potential's less what the bare slabs gain in DFT. Band edges are those of the unstrained bulk crystals in HSE06, plus any spin–orbit shift from r²SCAN in VASP, lined up by the atoms' potentials in each slab's middle, and followed to the interface along any field there.", "check_against_measurements": {"summary": "The valence offsets were compared with published measurements on 103 pairs, whatever face was measured, and the conduction offsets on 40, many of them derived from measured gaps. They were 0.91 and 0.93 eV off (root mean square). Half of the valence offsets were within 0.38 eV, but 19 missed by over 1 eV, and the worst by 3.9 eV. Sorted afterwards, those with a face that is said to be made neutral by a partly filled plane, or with a warning of a field, did no better than predicting no change, and those with a gap of over 6 eV were about 1.2 eV off. The work and the dipole are unchecked. About a fifth of the library was added after this comparison: most of its magnets, ordered alloys and semimetals, every crystal of over 24 atoms, and those with Pr, Nd or a noble gas.", "properties": {"valence offset": {"bar": "missed, with a mean error in a change of 0.92 eV, against a bar of 0.35 and 1.76 for predicting no change", "least_change_taken_as_resolved": "0.95 eV"}, "conduction offset": {"bar": "missed, with a mean error in a change of 0.70 eV, against a bar of 0.35 and 1.42 for predicting no change", "least_change_taken_as_resolved": "0.95 eV"}}}, "known_limit": "Our DFT code often warns that a k-mesh, which is shifted off Γ, lacks the crystal's symmetry. For 107 bulk crystals with that warning, the HSE06 gaps were within 0.1 eV of VASP's. Its effect on the slabs is untested.", "warnings": ["Under this face, InGaP₂'s ordered cell has planes with unlike shares of In and Ga, where a random alloy's are alike. So its bare levels and the values belong to this ordering and ending, and needn't be the alloy's.", "InGaP₂ is a small ordered cell, which stands for a crystal whose mixed atoms are usually disordered. Its gap and band edges may differ from a random one's by a few tenths of an eV.", "Nothing tests how far the two crystals would react in time, or whether this interface could be grown. Other faces, endings or oxygen contents can give very different values."], "substrate": {"formula": "InP", "space_group": "F-43m", "lattice_lengths_A": [5.886, 5.886, 5.886], "face": "(110)", "cells_in_the_ending": 1, "outer_planes_before_relaxing": "InP, InP at 2.1 Å", "on_the_relaxed_bare_face": "each element's outermost atom lies at a depth of 0.0 Å for P and 0.7 Å for In", "hse06_gap_eV": 1.38, "r2scan_rvv10_gap_without_spin_orbit_coupling_eV": 1.06, "spin_orbit_coupling_included": true, "bare_ionisation_energy_eV": 5.62, "bare_electron_affinity_eV": 4.24}, "film": {"formula": "InGaP2", "space_group": "P-4m2", "lattice_lengths_A": [3.985, 3.985, 5.709], "face": "(100)", "cells_in_the_ending": 1, "outer_planes_before_relaxing": "GaP, InP at 2.0 Å", "on_the_relaxed_bare_face": "each element's outermost atom lies at a depth of 0.0 Å for P, 0.7 Å for Ga and 2.1 Å for In", "note": "The lattice lengths are the unstrained crystal's, and the bare levels the strained film's.", "hse06_gap_eV": 1.78, "r2scan_rvv10_gap_without_spin_orbit_coupling_eV": 1.39, "spin_orbit_coupling_included": true, "bare_ionisation_energy_eV": 5.84, "bare_electron_affinity_eV": 4.06}, "fit": "1 cell of InGaP₂(100) on 1 of InP(110), with [010] along [1-10], in 24.5 Å² and 46 atoms; the film is strained by +4.5% and +3.1% in the plane and −1.8% along its normal", "values": {"valence_offset_eV": 0.0, "conduction_offset_eV": 0.4, "work_of_separation_J_per_m2": 1.78, "shortest_distance_across_A": 2.38, "interface_dipole_eV": 0.23, "alignment": "between types I and II, as the two valence edges are nearly level"}, "standard_errors": {}, "definitions": {"valence_offset_eV": "The film's valence edge less the substrate's.", "conduction_offset_eV": "The film's conduction edge less the substrate's.", "work_of_separation_J_per_m2": "The energy to part the interface into two relaxed slabs, with the film still strained.", "shortest_distance_across_A": "The shortest distance between an atom of the substrate and one of the film.", "interface_dipole_eV": "How far joining raises the film's levels against the substrate's, from where a common vacuum level puts them."}, "search": ["the learned potential PET-MAD, with D3's dispersion, relaxed 32 placings of 2 pairs of endings, and has a work of separation of 1.77 J/m² for this one", "InP ends, before relaxing and in one cell of its face, in InP, InP at 2.1 Å", "InGaP₂ ends, before relaxing and in one cell of its face, in GaP, InP at 2.0 Å", "InGaP₂'s indices are on its ordered cell's axes, and its (100) is the (110) face of its parent zincblende"], "other_endings": ["in the same DFT with InGaP₂ ending in InP, GaP at 2.0 Å, which ranks 0.07 J/m² behind: valence offset +0.00 eV, conduction offset +0.40 eV, dipole −0.09 eV and work of separation 1.71 J/m², with a bare ionisation energy of 5.53 eV for InGaP₂ and In–P nearest across (its joined cell's furthest atom, of P, moved 0.09 Å)"], "bonding": "shortest distance across 2.38 Å (Ga–P, the film's atom first); contacts within 1.17 times their covalent radii and 0.7 Å of both atoms' shortest: Ga–P 4.1 per nm² at 2.38 Å, P–In 4.1 per nm² at 2.55 Å", "structure": {"cell_A": [[4.162, 0.0, 0.0], [0.0, 5.886, 0.0], [0.0, 0.0, 57.6]], "symbols": "In P In P In P In P In P In P In P In P In P In P In P In P Ga P In P Ga P In P Ga P In P Ga P In P Ga P In P Ga P", "substrate_atoms": 22, "positions_from_the_learned_potential_A": [[4.16, 5.47, 7.17], [2.08, 4.23, 6.51], [2.08, 2.93, 8.73], [0.0, 1.47, 8.83], [0.0, 5.87, 10.93], [2.08, 4.38, 10.87], [2.08, 2.94, 12.97], [0.0, 1.47, 12.97], [0.0, 0.0, 15.05], [2.08, 4.41, 15.05], [2.08, 2.94, 17.13], [0.0, 1.47, 17.13], [0.0, 0.0, 19.22], [2.08, 4.41, 19.22], [2.08, 2.94, 21.3], [0.0, 1.47, 21.3], [4.16, 5.87, 23.36], [2.08, 4.4, 23.38], [2.08, 2.94, 25.48], [4.16, 1.46, 25.43], [4.16, 0.02, 27.52], [2.08, 4.4, 27.58], [4.16, 5.51, 50.54], [2.08, 4.21, 51.09], [2.08, 2.97, 49.05], [0.0, 1.66, 49.05], [4.16, 0.02, 47.03], [2.08, 4.35, 47.06], [2.07, 2.99, 45.1], [4.16, 1.68, 45.1], [4.15, 0.03, 43.15], [2.08, 4.37, 43.15], [2.07, 2.99, 41.19], [4.16, 1.68, 41.19], [4.15, 0.03, 39.23], [2.08, 4.37, 39.23], [2.07, 2.99, 37.28], [4.16, 1.68, 37.28], [4.15, 0.03, 35.32], [2.08, 4.37, 35.32], [2.08, 2.98, 33.38], [4.16, 1.67, 33.37], [4.16, 0.03, 31.41], [2.08, 4.38, 31.44], [2.08, 2.99, 29.5], [4.16, 1.68, 29.45]], "relaxed_positions_A": [[4.16, 5.47, 7.17], [2.08, 4.23, 6.51], [2.08, 2.93, 8.73], [0.0, 1.47, 8.83], [0.0, 5.87, 10.93], [2.08, 4.38, 10.87], [2.08, 2.94, 12.97], [0.0, 1.47, 12.97], [0.0, 0.0, 15.05], [2.08, 4.41, 15.05], [2.08, 2.94, 17.13], [0.0, 1.47, 17.13], [0.0, 0.0, 19.22], [2.08, 4.41, 19.22], [2.08, 2.94, 21.3], [0.0, 1.47, 21.3], [4.16, 5.87, 23.36], [2.08, 4.4, 23.38], [2.08, 2.94, 25.48], [4.16, 1.46, 25.43], [4.16, 0.02, 27.52], [2.08, 4.4, 27.58], [4.16, 5.51, 50.54], [2.08, 4.21, 51.09], [2.08, 2.97, 49.05], [0.0, 1.66, 49.05], [4.16, 0.02, 47.03], [2.08, 4.35, 47.06], [2.07, 2.99, 45.1], [4.16, 1.68, 45.1], [4.15, 0.03, 43.15], [2.08, 4.37, 43.15], [2.07, 2.99, 41.19], [4.16, 1.68, 41.19], [4.15, 0.03, 39.23], [2.08, 4.37, 39.23], [2.07, 2.99, 37.28], [4.16, 1.68, 37.28], [4.15, 0.03, 35.32], [2.08, 4.37, 35.32], [2.08, 2.98, 33.38], [4.16, 1.67, 33.37], [4.16, 0.03, 31.41], [2.08, 4.38, 31.44], [2.08, 2.99, 29.5], [4.16, 1.68, 29.45]], "largest_force_eV_per_A": 0.053}, "run_times": ["structure search with the learned potential PET-MAD and D3 (46 atoms): 99 s on 16 vCPUs (Intel Xeon).", "r²SCAN+rVV10 potentials and edges of a bulk crystal in our DFT code, 2 runs (2 to 4 atoms): 5 to 13 s each on 16 vCPUs (AMD EPYC, Intel Xeon).", "HSE06 band edges of a bulk crystal in our DFT code, 2 runs (2 to 4 atoms): 8 to 19 s each on 16 vCPUs (AMD EPYC, Intel Xeon).", "r²SCAN+rVV10 relaxation of a slab in our DFT code, 5 runs (22 to 46 atoms): 23 to 40 s each on 16 vCPUs (AMD EPYC, Intel Xeon).", "r²SCAN+rVV10 single point of a slab in our DFT code, 5 runs (22 to 46 atoms): 10 to 40 s each on 16 vCPUs (AMD EPYC)."]}